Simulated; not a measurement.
{"property": "migration barrier, by several methods", "host": "Si", "host_structure": "diamond-cubic", "defect": "interstitial As", "charge": 1, "unpaired_electrons": 0, "definition": "The highest point of the lowest path that was found on which the guest can travel without end in at least one direction, counted from the defect's lowest form (a form is a relaxed local minimum), at a fixed charge and spin. As for diffusion in equilibrium, the path needn't pass through that form, though a guest that starts there has to get out of it first. The guest may take a host atom's site while that atom stays beside it (within 3.3 Å for the lowest form, unless the path has a lower one, and about 4.7 Å on the way, or 0.3 Å more in the larger cell). It leaves out the energy to form the defect, and any trapping at others. That path is r²SCAN's, for travel in all three dimensions. A rough first look in r²SCAN tried the charges +3, +1, 0 and −1. This one was taken as the lowest of those over part of the gap. It needn't be the stable one at a given Fermi level.", "in_every_method": "The structures are r²SCAN's, in fixed supercells on the host's r²SCAN lattice, and the other methods' values are at those. A method shares the doubts of those that it builds on. There is no zero-point, thermal or spin–orbit term, and the two functionals have no added dispersion term. The values are for supercells with no spin polarisation, and a state with opposite moments on two parts of the defect can be lower. A charged cell has a uniform background, and no correction, which would nearly cancel in a barrier.", "check_against_measurements": "The measured barriers were of guests and vacancies, mostly in silicon, all under 2.1 eV, and none of a halogen. RPA+ and CCSD(T) came no nearer than r²SCAN. The search can miss a lower form or path, which no later method would mend, and a measured barrier can include trapping or be along a harder direction.", "methods": [{"method": "r²SCAN", "program": "dft", "how": "Plane-wave PAW DFT, on the host's r²SCAN lattice, with the supercell fixed and all atoms free. Forms were relaxed from many starts and joined by climbing-image elastic bands, in r²SCAN at 420 eV, in 64 sites with 2×2×2 k-points. The search then went on from its low forms and hops in 216 sites with one mean-value k-point. In all it took 109 relaxations and 79 bands in r²SCAN. r²SCAN's barrier is from single points on the deciding structures, at 520 eV with 2×2×2 k-points. Those runs were made earlier, and aren't among the times below.", "known_error": "It missed 20 measured barriers in covalent semiconductors by 0.11 eV on average (at worst 0.75 too low).", "doubts": ["Some of these results are doubtful; see the notes after them."], "barrier_eV": 0.11, "notes_on_the_results": {"doubts": ["In r²SCAN a form with the displaced host atom further from the guest, or the host further rearranged, lies up to 0.1 eV below the lowest compact form. It isn't the zero here, so the barrier may be too low by that much, or the defect may break up before it travels."]}}, {"method": "HSE06", "program": "dft", "how": "r²SCAN's value, plus the change from r²SCAN to HSE06 in self-consistent single points, in 64 sites at 520 eV with 2×2×2 k-points.", "known_error": "It missed 20 measured barriers in covalent semiconductors by 0.14 eV on average (at worst 0.76 too low).", "doubts": ["Some of these results are doubtful; see the notes after them."], "barrier_eV": 0.03, "notes_on_the_results": {"doubts": ["In this method r²SCAN's two structures are level within 0.03 eV, so they probably aren't its own minimum and saddle, and its own barrier may be higher."]}}, {"method": "RPA+ on r²SCAN's orbitals", "program": "dft", "how": "r²SCAN's value, plus the change from r²SCAN to exact exchange with random-phase correlation and a local short-range correction, evaluated once on r²SCAN's orbitals. That is for the whole cell of 64 sites at 500 eV, without the cores' correlation, at the one k-point (½, ½, 0).", "known_error": "It missed 19 measured barriers in covalent semiconductors by 0.11 eV on average (at worst 0.78 too low). Another k-point moved its change by up to 0.24 eV in a test with a small gap, and by 0.03 or less in four others.", "doubts": ["Some of these results are doubtful; see the notes after them."], "barrier_eV": 0.0, "each_run_with_its_scf": ["5.9 minutes on 32 vCPUs, with 14 GiB", "6.7 minutes on 32 vCPUs, with 14 GiB"], "notes_on_the_results": {"doubts": ["In this method r²SCAN's two structures are level within 0.03 eV, so they probably aren't its own minimum and saddle, and its own barrier may be higher."]}}, {"method": "RPA+ on HSE06's orbitals", "program": "dft", "how": "HSE06's value, plus the change from HSE06 to exact exchange with random-phase correlation and a local short-range correction, evaluated once on HSE06's orbitals. That is for the whole cell of 64 sites at 500 eV, without the cores' correlation, at the one k-point (½, ½, 0).", "known_error": "It missed 20 measured barriers in covalent semiconductors by 0.11 eV on average (at worst 0.77 too low). Other k-points moved its change by up to 0.05 eV in five hops in Si and Ge.", "doubts": ["Some of these results are doubtful; see the notes after them."], "barrier_eV": 0.0, "each_run_with_its_scf": ["6.9 minutes on 32 vCPUs, with 19 GiB", "6.7 minutes on 32 vCPUs, with 19 GiB"], "notes_on_the_results": {"doubts": ["In this method r²SCAN's two structures are level within 0.03 eV, so they probably aren't its own minimum and saddle, and its own barrier may be higher."]}}, {"method": "CCSD(T) embedded in RPA+", "program": "dft", "how": "The value in RPA+ on HSE06's orbitals, plus the change when coupled cluster with singles, doubles and perturbative triples replaces it for 62 electrons on and around 1 As and 8 Si, in the same cell and at the same k-point. It keeps about 8 to 11 virtual natural orbitals for each occupied one, with an MP2 correction for more. The rest of the crystal stays in RPA+.", "known_error": "It missed 20 measured barriers in covalent semiconductors by 0.11 eV on average (at worst 0.73 too low). A larger region or more virtual orbitals moved it by up to 0.03 eV in five simple closed-shell hops.", "barrier_eV": 0.05, "each_run_with_its_scf_and_rpa": ["28.2 minutes on 32 vCPUs, with 39 GiB", "27.1 minutes on 32 vCPUs, with 39 GiB"]}], "warnings_in_those_runs": {"correlation_precision": "With these settings, the correlated method runs partly below double precision."}, "structures": {"about": "r²SCAN's places in the smaller cell, in Å, of the atoms near the change, at the minimum and then at the saddle, where like atoms are paired by nearness. The saddle needn't lie beside the minimum, so the arrows needn't show a single hop, and an atom's periodic image may be nearer to the guest than the place that is shown. A star marks CCSD(T)'s region.", "unit_cell_ang": [[5.444, 0.0, 0.0], [0.0, 5.444, 0.0], [0.0, 0.0, 5.444]], "supercell_ang": [[0.0, -10.888, 0.0], [-10.888, 0.0, 0.0], [0.0, 0.0, -10.888]], "atoms": ["As* 0.00 0.00 0.00 → -0.18 0.97 -0.15", "Si* -0.71 2.21 0.72 → -0.23 2.76 1.23", "Si* -2.11 3.45 2.12 → -2.16 3.51 2.18", "Si* -2.21 0.71 -0.72 → -2.29 0.37 -0.89", "Si* 0.69 3.45 -0.69 → 0.88 3.62 -0.67", "Si* -0.72 -0.72 -2.21 → -0.73 -0.84 -2.19", "Si* 0.72 0.71 2.21 → 0.75 0.57 2.13", "Si* 0.72 -2.21 -0.71 → 0.68 -2.07 -0.72", "Si* 2.21 -0.72 0.72 → 2.09 -0.74 0.66", "Si -0.68 4.77 3.42 → -0.69 4.82 3.45", "Si 2.01 2.01 -2.01 → 2.03 2.03 -2.03", "Si 2.12 2.11 3.45 → 2.04 2.13 3.38", "Si 2.05 4.78 0.68 → 2.19 4.92 0.69"]}, "run_times": ["r²SCAN single point, in the DFT code, 2 runs (65 atoms): 13 to 19 s each on 16 vCPUs (AMD EPYC).", "HSE06 single point, in the DFT code, 2 runs (65 atoms): 78 to 123 s each on 16 vCPUs (AMD EPYC).", "RPA+ single point on r²SCAN's orbitals, in the DFT code, 2 runs (65 atoms): 358 to 402 s each on 32 vCPUs (AMD EPYC).", "RPA+ single point on HSE06's orbitals, in the DFT code, 2 runs (65 atoms): 405 to 418 s each on 32 vCPUs (AMD EPYC).", "CCSD(T) within RPA+ single point on HSE06's orbitals, in the DFT code, 2 runs (65 atoms): 1,624 to 1,696 s each on 32 vCPUs (AMD EPYC)."]}